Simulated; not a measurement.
{"property": "how strain changes a point defect's energies", "host": "zinc-blende BAs", "formula": "BAs", "defect": "Be on a site of B paired with C on a site of As", "symbol": "Be_B–C_As", "method": "Plane-wave PAW DFT, in a supercell of 256 sites with one k-point away from Γ, Gaussian smearing of 0.01 eV and no symmetry, at 0 K and without vibrations, dispersion or spin–orbit coupling. Each charge starts from its own lowest site, structure and spin, which a search of many sites, rebonded shapes and random moves had found in r²SCAN and HSE06, without strain and with an older build. HSE06 relaxed the atoms to 0.005 eV/Å without strain, and to 0.01 at each strain of the series. DD-r²SCAN and r²SCAN each moved the atoms again, without strain. Each method has its own lattice and elastic constants, and its cutoff's middle is 390 eV in HSE06, 450 eV in DD-r²SCAN and 450 eV in r²SCAN. DD-r²SCAN is a dielectric-dependent global hybrid on r²SCAN, whose 10.7% of exact exchange is the inverse of r²SCAN's optical permittivity. G₀W₀ gives only the slope of the host's gap, on r²SCAN's orbitals and lattice and among 6×6×6 k-points. Each relaxed cell was searched for lower electronic states, with an open shell's net spin held. A strained one starts from the unstrained structure and magnetic order, so another form may come lower under strain. Dipoles come from the stress less the perfect supercell's, averaged over the defect's own symmetry. Charged formation energies have Kumagai and Oba's correction, with r²SCAN's static permittivity and its slope in the strain. Their dipoles take the band edge's own slope, in place of the program's estimated offset.", "known_error": "Against measurements, and as a share of their mean size, HSE06 missed the volumes of 12 dopants in Si, Ge, GaAs and diamond by 20% on average, the pressure shifts of 16 levels in Si, Ge, GaAs and InP by 19%, and the traceless dipoles of 6 defects in Si and diamond by 26%, with every clear sign right. Most of those levels' shifts are largely the band's own. No other host was checked, and so no oxide or nitride.", "definitions": "Strain and stress are positive in tension. The conventional cell's a lies along x and its b in the plane of x and y, and tensors are listed as xx, yy, zz, yz, xz and xy. The elastic dipole is minus the formation energy's slope in the strain, with the atoms' chemical potentials fixed. The relaxation volume is that energy's slope in the pressure, where 1 Å³ is 6.24 meV/GPa. It's the crystal's change of volume at a fixed number of sites. An atom's listed neighbours are only its nearest, and may leave out bonds that are over about a tenth longer. A charged defect's values depend on where its electrons go, and have the Fermi level tied to the valence band's top unless they name the conduction band. Where a strain splits either edge, dipoles and slopes take its mean, while the series takes the highest valence state and the lowest conduction one. Under biaxial strain the crystal is a film on the named plane with a free face, and under uniaxial stress a bar along the named direction with free sides, both by linear elasticity. Slopes are for the printed orientation under each equivalent plane or direction. The series takes at each sign the one that lowers the energy most, as if the defect could turn. Each charge is oriented and turned by itself, so the difference of two charges' printed slopes needn't be a level's.", "notes": ["At the charge -2: In the search this pair lay above its separated parts at every Fermi level, so it isn't bound, and would last only while they can't move."], "host_crystal": {"space_group": "F-43m", "a_b_c_Å": {"HSE06": [4.771, 4.771, 4.771], "DD-r²SCAN": [4.773, 4.773, 4.773], "r²SCAN": [4.785, 4.785, 4.785]}, "volume_per_atom_Å3": {"HSE06": 13.58, "DD-r²SCAN": 13.6, "r²SCAN": 13.69}, "bulk_modulus_GPa": {"HSE06": 146, "DD-r²SCAN": 145, "r²SCAN": 140}, "elastic_constants_in_HSE06_GPa": {"C11": 296, "C12": 71, "C44": 160}, "band_gap_eV": {"HSE06": 1.82, "DD-r²SCAN": 1.87, "r²SCAN": 1.38}, "gap_under_pressure_meV_per_GPa": {"HSE06": -6.7, "DD-r²SCAN": -6.5, "r²SCAN": -7.0, "G₀W₀": -5.5}, "dipole_to_add_per_unit_charge_for_the_conduction_band_in_HSE06_eV": [-1.0, -1.0, -1.0, 0.0, 0.0, 0.0]}, "states": [{"charge": 0, "net_spin_μB": 0, "structure_in_HSE06": {"point_group_within_0.04_Å": "3m", "in_words": "One Be has 1 C at 2.17 Å and 3 As at 2.18 Å, and lies 0.26 Å from a site of B, which in the perfect crystal has 4 neighbours at a mean 2.07 Å. One C has 3 B at 1.63 Å, and lies 0.36 Å from a site of As, which in the perfect crystal has 4 neighbours at a mean 2.07 Å. The host's other largest moves are B by 0.35 Å, B by 0.35 Å and B by 0.35 Å.", "nearest_atoms_Å": ["Be -0.63 -0.63 -0.63", "C 0.63 0.63 0.63", "B -0.56 1.42 1.42", "B 1.42 1.42 -0.56", "B 1.42 -0.56 1.42", "As -1.96 0.46 -1.96", "As -1.96 -1.96 0.46", "As 0.46 -1.96 -1.96"]}, "Bader_charges_and_volumes_in_HSE06": "Be +1.55 e and 2.6 Å³; C -2.14 e and 15.9 Å³; the perfect host's As -0.20 e and 18.5 Å³; the perfect host's B +0.20 e and 8.7 Å³", "elastic_dipole_eV": {"HSE06": [-8.8, -8.8, -8.8, -1.8, -1.8, -1.8], "DD-r²SCAN": [-8.7, -8.7, -8.7, -2.1, -2.1, -2.1], "r²SCAN": [-8.8, -8.8, -8.8, -2.3, -2.3, -2.3]}, "relaxation_volume_Å3": {"HSE06": -9.7, "DD-r²SCAN": -9.6, "r²SCAN": -10.0}, "slopes_of_the_formation_energy": {"meV_per_%_of_biaxial_strain": {"(0 0 1), (0 1 0), (1 0 0)": {"HSE06": 134, "DD-r²SCAN": 134, "r²SCAN": 135}}, "meV_per_%_of_strain_under_uniaxial_stress": {"[1 1 0], [0 1 1], [1 0 1]": {"HSE06": 84, "DD-r²SCAN": 87, "r²SCAN": 90}, "[1 -1 0], [1 0 -1], [0 1 -1]": {"HSE06": 47, "DD-r²SCAN": 45, "r²SCAN": 43}}}}, {"charge": -1, "net_spin_μB": 1, "structure_in_HSE06": {"point_group_within_0.04_Å": "3m", "in_words": "One Be has 1 C at 2.01 Å and 3 As at 2.20 Å, and lies 0.35 Å from a site of B, which in the perfect crystal has 4 neighbours at a mean 2.07 Å. One C has 3 B at 1.65 Å, and lies 0.29 Å from a site of As, which in the perfect crystal has 4 neighbours at a mean 2.07 Å. The host's other largest moves are B by 0.34 Å, B by 0.34 Å and B by 0.34 Å. The largest moments, in μB, are 0.24 on C.", "nearest_atoms_Å": ["Be -0.58 -0.58 -0.58", "C 0.58 0.58 0.58", "B -0.56 1.42 1.42", "B 1.42 1.42 -0.56", "B 1.42 -0.56 1.42", "As -1.96 0.45 -1.96", "As -1.96 -1.96 0.45", "As 0.45 -1.96 -1.96"]}, "Bader_charges_and_volumes_in_HSE06": "Be +1.56 e and 2.5 Å³; C -2.18 e and 15.9 Å³", "elastic_dipole_eV": {"HSE06": [-9.5, -9.5, -9.5, -0.4, -0.4, -0.4], "DD-r²SCAN": [-9.3, -9.3, -9.3, -0.5, -0.5, -0.5], "r²SCAN": [-9.3, -9.3, -9.3, -0.7, -0.7, -0.7]}, "relaxation_volume_Å3": {"HSE06": -10.5, "DD-r²SCAN": -10.3, "r²SCAN": -10.6}, "relaxation_volume_with_the_Fermi_level_at_the_conduction_band_Å3": {"HSE06": -9.4, "DD-r²SCAN": -9.3, "r²SCAN": -9.4}, "slopes_of_the_formation_energy": {"meV_per_%_of_biaxial_strain": {"(0 0 1), (0 1 0), (1 0 0)": {"HSE06": 145, "DD-r²SCAN": 143, "r²SCAN": 143}}, "meV_per_%_of_strain_under_uniaxial_stress": {"[1 1 0], [0 1 1], [1 0 1]": {"HSE06": 76, "DD-r²SCAN": 75, "r²SCAN": 77}, "[1 -1 0], [1 0 -1], [0 1 -1]": {"HSE06": 67, "DD-r²SCAN": 65, "r²SCAN": 63}}}}, {"charge": -2, "net_spin_μB": 0, "structure_in_HSE06": {"point_group_within_0.04_Å": "3m", "in_words": "One Be has 1 C at 1.83 Å and 3 As at 2.23 Å, and lies 0.42 Å from a site of B, which in the perfect crystal has 4 neighbours at a mean 2.07 Å. One C has 3 B at 1.66 Å and 1 Be at 1.83 Å, and lies 0.18 Å from a site of As, which in the perfect crystal has 4 neighbours at a mean 2.07 Å. The host's other largest moves are B by 0.35 Å, B by 0.35 Å and B by 0.35 Å.", "nearest_atoms_Å": ["Be 0.53 0.53 -0.53", "C -0.53 -0.53 0.53", "B 0.53 -1.44 1.44", "B -1.44 -1.44 -0.53", "B -1.44 0.53 1.44", "As 1.95 1.94 0.45", "As 1.95 -0.45 -1.95", "As -0.45 1.95 -1.95"]}, "Bader_charges_and_volumes_in_HSE06": "Be +1.58 e and 2.3 Å³; C -2.27 e and 15.9 Å³", "elastic_dipole_eV": {"HSE06": [-9.8, -9.8, -9.8, -1.1, -1.1, 1.1], "DD-r²SCAN": [-9.5, -9.5, -9.5, -1.1, -1.1, 1.1], "r²SCAN": [-9.4, -9.4, -9.4, -1.1, -1.1, 1.1]}, "relaxation_volume_Å3": {"HSE06": -10.7, "DD-r²SCAN": -10.5, "r²SCAN": -10.7}, "relaxation_volume_with_the_Fermi_level_at_the_conduction_band_Å3": {"HSE06": -8.6, "DD-r²SCAN": -8.4, "r²SCAN": -8.5}, "slopes_of_the_formation_energy": {"meV_per_%_of_biaxial_strain": {"(0 0 1), (0 1 0), (1 0 0)": {"HSE06": 149, "DD-r²SCAN": 146, "r²SCAN": 145}}, "meV_per_%_of_strain_under_uniaxial_stress": {"[1 1 0], [1 0 -1], [0 1 -1]": {"HSE06": 62, "DD-r²SCAN": 61, "r²SCAN": 60}, "[1 -1 0], [0 1 1], [1 0 1]": {"HSE06": 84, "DD-r²SCAN": 83, "r²SCAN": 82}}}}], "levels": [{"transition": "(0/-1)", "notes": ["In r²SCAN it lies outside the gap."], "above_the_valence_band_eV": {"HSE06": 0.11, "DD-r²SCAN": 0.13, "r²SCAN": 0.0}, "growth_of_its_distance_from_the_valence_band_meV_per_GPa": {"HSE06": -5, "DD-r²SCAN": -4, "r²SCAN": -4}, "growth_of_its_distance_from_the_conduction_band_meV_per_GPa": {"HSE06": -1, "DD-r²SCAN": -2, "r²SCAN": -3}}, {"transition": "(-1/-2)", "above_the_valence_band_eV": {"HSE06": 0.5, "DD-r²SCAN": 0.52, "r²SCAN": 0.34}, "growth_of_its_distance_from_the_valence_band_meV_per_GPa": {"HSE06": -1, "DD-r²SCAN": -1, "r²SCAN": -1}, "growth_of_its_distance_from_the_conduction_band_meV_per_GPa": {"HSE06": -5, "DD-r²SCAN": -5, "r²SCAN": -6}}], "agreement_of_the_methods": "Each of the defect's volumes and slopes has 3 methods. Of the 16 that aren't close to zero, they agree on every sign, and their range is a median 3% of the largest size. They agree on the order of the charges' volumes.", "series_in_HSE06": {"hydrostatic_pressure": {"volume_change_%": [-1.5, 0.0, 1.5], "pressure_GPa": [2.26, 0.0, -2.11], "band_gap_eV": [1.804, 1.819, 1.834], "charge_0": {"change_in_formation_energy_meV": [-138, 0, 126], "mean_distance_from_Be_to_its_1_nearest_C_Å": [2.123, 2.173, 2.237], "mean_distance_from_C_to_its_3_nearest_B_Å": [1.627, 1.632, 1.636]}, "charge_-1": {"change_in_formation_energy_meV": [-148, 0, 138], "mean_distance_from_Be_to_its_1_nearest_C_Å": [1.983, 2.006, 2.033], "mean_distance_from_C_to_its_3_nearest_B_Å": [1.645, 1.65, 1.656]}, "charge_-2": {"change_in_formation_energy_meV": [-151, 0, 142], "mean_distance_from_Be_to_its_1_nearest_C_Å": [1.825, 1.835, 1.845], "mean_distance_from_C_to_its_3_nearest_B_Å": [1.656, 1.661, 1.667]}, "(0/-1)_above_the_valence_band_eV": [0.1, 0.11, 0.122], "(-1/-2)_above_the_valence_band_eV": [0.5, 0.503, 0.506]}, "biaxial_strain_on_(0 0 1)_unless_another_is_named": {"strain_%": [-2.0, -1.0, 0.0, 1.0, 2.0], "stress_GPa": [-7.17, -3.45, 0.0, 3.2, 6.18], "volume_change_per_unit_strain": 1.52, "band_gap_eV": [1.547, 1.685, 1.819, 1.603, 1.396], "rise_of_the_valence_top_beyond_its_mean_slope_meV": [111, 53, 0, 99, 195], "what_spin–orbit_coupling_would_add_to_that_rise_meV": [-2, -1, 0, -33, -47], "charge_0": {"change_in_formation_energy_meV": [-370, -158, 0, 113, 189], "mean_distance_from_Be_to_its_1_nearest_C_Å": [2.038, 2.109, 2.173, 2.224, 2.267], "mean_distance_from_C_to_its_3_nearest_B_Å": [1.625, 1.628, 1.632, 1.637, 1.642]}, "charge_-1": {"change_in_formation_energy_meV": [-456, -211, 0, 33, 48], "mean_distance_from_Be_to_its_1_nearest_C_Å": [1.946, 1.978, 2.006, 2.029, 2.044], "mean_distance_from_C_to_its_3_nearest_B_Å": [1.639, 1.645, 1.65, 1.656, 1.661]}, "charge_-2": {"change_in_formation_energy_meV": [-545, -261, 0, -57, -120], "mean_distance_from_Be_to_its_1_nearest_C_Å": [1.813, 1.824, 1.835, 1.846, 1.857], "mean_distance_from_C_to_its_3_nearest_B_Å": [1.649, 1.655, 1.661, 1.667, 1.673]}, "(0/-1)_above_the_valence_band_eV": [0.024, 0.057, 0.11, 0.031, -0.031], "notes": ["At +2%, (0/-1) lies in the valence band, so the charge 0 isn't stable in the gap there, though the supercell holds it."], "(-1/-2)_above_the_valence_band_eV": [0.414, 0.453, 0.503, 0.412, 0.335]}, "uniaxial_stress_along_[1 1 0]_unless_another_is_named": {"strain_%": [-1.0, 0.0, 1.0], "stress_GPa": [-3.36, 0.0, 3.17], "volume_change_per_unit_strain": 0.75, "band_gap_eV": [1.709, 1.819, 1.705], "rise_of_the_valence_top_beyond_its_mean_slope_meV": [70, 0, 48], "what_spin–orbit_coupling_would_add_to_that_rise_meV": [-26, 0, -14], "charge_0": {"direction": ["[1 1 0]", null, "[1 -1 0]"], "change_in_formation_energy_meV": [-105, 0, 46], "mean_distance_from_Be_to_its_1_nearest_C_Å": [2.111, 2.173, 2.171], "mean_distance_from_C_to_its_3_nearest_B_Å": [1.632, 1.632, 1.636]}, "charge_-1": {"direction": ["[1 1 0]", null, "[1 -1 0]"], "change_in_formation_energy_meV": [-156, 0, 17], "mean_distance_from_Be_to_its_1_nearest_C_Å": [1.98, 2.006, 2.007], "mean_distance_from_C_to_its_3_nearest_B_Å": [1.649, 1.65, 1.655]}, "charge_-2": {"direction": ["[1 -1 0]", null, "[1 1 0]"], "change_in_formation_energy_meV": [-228, 0, -38], "mean_distance_from_Be_to_its_1_nearest_C_Å": [1.834, 1.835, 1.846], "mean_distance_from_C_to_its_3_nearest_B_Å": [1.657, 1.661, 1.662]}, "(0/-1)_above_the_valence_band_eV": [0.059, 0.11, 0.081], "(-1/-2)_above_the_valence_band_eV": [0.43, 0.503, 0.448]}}, "run_times": ["HSE06 relaxation and search for lower states of the perfect supercell, in the DFT code (256 atoms): 41 s on one H200.", "HSE06 relaxation and search for lower states, in the DFT code, 3 runs (256 atoms): 48 to 60 s each on one H100.", "HSE06 relaxations and searches for lower states under strain of the perfect supercell, in the DFT code, 4 runs (256 atoms): 72 to 138 s each on one H200.", "HSE06 relaxations and searches for lower states under strain, in the DFT code, 3 runs (256 atoms): 335 to 348 s each on one H100.", "DD-r²SCAN relaxation and search for lower states of the perfect supercell, in the DFT code (256 atoms): 54 s on one H200.", "DD-r²SCAN relaxation and search for lower states, in the DFT code, 3 runs (256 atoms): 61 to 67 s each on one H100.", "r²SCAN relaxation and search for lower states of the perfect supercell, in the DFT code (256 atoms): 276 s on 16 vCPUs (AMD EPYC).", "r²SCAN relaxation and search for lower states, in the DFT code, 3 runs (256 atoms): 416 to 679 s each on 16 vCPUs (AMD EPYC 9755, Intel Xeon 6975P-C)."]}